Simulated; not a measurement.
{"reaction": "HfCp2Cl2 + Si(OH)(NH2)3 → Hf(OSi(NH2)3)CpCl2 + CpH", "site": "Si(OH)(NH2)3 stands for a silanol on nitride. The surface is silicon nitride.", "what": "Exchange. It breaks Hf–C and H–O, and makes Hf–O and H–C.", "abbreviations": {"CpH": "cyclopentadiene, C5H6", "Cp": "cyclopentadienyl, C5H5"}, "about": "In area-selective deposition, unwanted growth often starts at a few sites or flaws of the surface that should stay bare. This is one first reaction at such a site, of a precursor, a fragment of one, an inhibitor, a co-reactant or a by-product. The second reactant is a small molecule that stands for one site of a surface, and its other groups only cap the bonds that would go on into the solid. It's free in the gas, so it lacks the solid's stiffness, crowding and neighbouring sites, and a cap that bends round and binds can set a value or a trend. Each molecule is taken as a monomer, though some dimerise, as many of Al's do. The entropies and rates are those of two free molecules, so they don't give a chance of sticking to a surface. The reaction was listed by rule, so the same pair may react faster in another way, and its molecules may never have been made. A complex may be held by a cap, and needn't be the lowest. Formulas show which atoms were joined at the start, and no multiple bonds.", "method": {"program": "PySCF 2.15.1, in Gaussian basis sets with density fitting. Elements beyond Kr have scalar-relativistic core potentials, and lighter ones no relativity.", "search": "The learned potential OrbMol-v2 searched each molecule's shapes, conformers and spins. It sought the path from random guesses with the bonds half made, and by drawing the free molecules together, and followed each saddle down on both sides. Isomers of one complex are taken to interconvert freely.", "structures": "The lowest few forms of each molecule and the lowest path's saddles were relaxed in ωB97X-D3(BJ), in def2-TZVP with def2-SVP on C and H. So were that path's intermediates, and the reactants' complex and the deepest one where the potential binds them by over 34 kJ/mol, in one whole spin. That functional also gave the harmonic vibrations (by finite differences), the dipoles, the Mayer bond orders and the Hirshfeld charges, whose free atoms are spherical, spin-restricted Hartree–Fock ones.", "energies": "Single points on those structures in def2-TZVPD, with no counterpoise correction. ωB97M-V is the main method, and each molecule has the spin that is lowest in it. Open shells are unrestricted, and so is a singlet saddle, pair's complex or molecule with a partly filled d shell, where ωB97X-D3(BJ) finds that lower. Those states were tested for stability only in that functional, from which the others start. The d⁰ molecules of Cr, Ru and Os were tested too, unless a doubt says otherwise, but are taken as open shells only where all four functionals prefer that by 8 kJ/mol or more, since exact exchange favours it. Other singlet molecules are restricted and untested. r²SCAN has no exact exchange, and usually puts barriers too low. Spin–orbit coupling is left out, but for the levels of free O, OH and halogen atoms, which are from separate first-order PBE0 runs in our DFT code.", "thermal_terms": "Ideal gases at 1 bar, of rigid rotors with unscaled harmonic vibrations, each in one conformer. The entropy of modes under about 100 cm⁻¹ is damped by Grimme's formula. All the methods share these terms.", "rates": "Transition-state theory from the free reactants over each saddle, with Eckart's tunnelling. That is in series with their meeting, as hard spheres 5 Å across, and with the products' parting, by detailed balance with such a meeting (or for a single product, with its falling apart at kT/h). They're forward rates, in the limit of high pressure, with any complex in a steady state. An error of 10 kJ/mol changes one eightfold at 300 °C. The shared entropies' error can be tenfold too, and isn't in the spread."}, "known_errors": ["Against measurements on small molecules, ωB97M-V missed three of our five marks. Its reaction enthalpies are off by 7 kJ/mol on average (8%) in 27 cases with no transition metal, which passed, and by 20 (24%) in 14 with one, which missed. Its 16 rates of abstraction are off threefold on average, which passed. Its 12 other rates are off twentyfold, and their changes between like cases by 106%, which missed. The worst are its only two of transition metals: Ti(NMe2)4 with NH3 is ten million times too slow, for no known reason, and Fe(CO)4 with H2, which changes spin, 20,000 times too fast. Its 20 activation energies are off by 7 kJ/mol (42%), which missed. In that order CCSD(T), which lacks that Ti case, is off by 6%, 16%, elevenfold, eightfold and 21%. Four more cases have no calculated rate. Nearly all the rates are of silanes and germanes, and none is of Mo, W, Ru, Rh or Ir, nor of an exchange between centres, a silylation, an addition to an oxo or a transfer of O.", "In 47 random cases with a rate, most of them small, a separate search from other random starts gave one over ten times higher in 1 (2%), by 300,000 times, and over ten times lower in 2.", "DFT refines only the potential's lowest saddle for a stage, unless that fails. ", "No site's model was checked against a measurement on a surface. So a small difference between two sites may be chance."], "molecules": {"HfCp2Cl2": {"spin": "singlet", "reacting_bonds": ["Hf–C 2.48 Å, order 0.39; summed over that group's 5 donor atoms, 1.80"], "charges_e": ["Hf +0.51"], "dipole_D": 4.73, "symmetry_number": 2}, "Si(OH)(NH2)3": {"spin": "singlet", "reacting_bonds": ["H–O 0.96 Å, order 0.94"], "dipole_D": 1.44, "symmetry_number": 1}, "Hf(OSi(NH2)3)CpCl2": {"search": "This form is from a further search, which drew its ligands' loose donor atoms to the metal. It's 16 kJ/mol under the first search's in ωB97M-V, from which the path was sought.", "spin": "singlet", "reacting_bonds": ["Hf–O 2.00 Å, order 0.95"], "charges_e": ["Hf +0.60"], "dipole_D": 3.16, "symmetry_number": 1}, "CpH": {"spin": "singlet", "reacting_bonds": ["H–C 1.11 Å, order 0.92"], "dipole_D": 0.49, "symmetry_number": 2}}, "reaction_enthalpy_at_298_K_kJ_mol": {"ωB97M-V": -32.3, "PW6B95-D3(BJ)": -26.0, "PBE0-D3(BJ)": -30.2, "r²SCAN-D4": -38.5, "range": "12.5 kJ/mol, 39% of their mean size", "signs": "agree"}, "of_which_zero_point_kJ_mol": -0.4, "reaction_entropy_at_298_K_J_mol_K": -12.4, "ωB97M-V_reaction_free_energy_at_1_bar_kJ_mol": {"100 °C": -27.2, "200 °C": -25.0, "300 °C": -22.6, "400 °C": -20.0}, "paths": [{"whole_spin": "singlet", "tries": 224, "path": "The lowest found. A lower one may exist.", "stages": [{"saddle_between": "the reactants' complex and the products' complex, by descents on the potential, whose saddle is like this one", "imaginary_mode_cm-1": "1030i", "enthalpy_over_the_free_reactants_at_298_K_kJ_mol": {"ωB97M-V": 28.5, "PW6B95-D3(BJ)": 26.5, "PBE0-D3(BJ)": 26.2, "r²SCAN-D4": 15.3, "range": "13.2 kJ/mol, 55% of their mean size", "signs": "agree"}, "of_which_zero_point_kJ_mol": -5.6, "entropy_at_298_K_J_mol_K": -219.3, "parting": ["Hf–C 2.67 Å, order 0.32; summed over that group's 5 donor atoms, 0.86", "H–O 1.31 Å, order 0.30"], "forming": ["Hf–O 2.11 Å, order 0.60", "H–C 1.31 Å, order 0.55"], "other_bonds_between_the_two": ["Hf–Si 2.96 Å, order 0.13", "Hf–N 2.32 Å, order 0.60"], "charge_on_the_first_reactants_atoms_e": -0.11, "structure_Å": "Hf 0.00 0.00 0.00; C -0.62 -0.18 -2.46; H -1.16 -1.05 -2.83; C -1.20 1.02 -1.99; H -2.26 1.22 -1.87; C -0.15 1.90 -1.63; H -0.28 2.90 -1.21; C 1.08 1.25 -1.89; H 2.08 1.64 -1.70; C 0.79 -0.04 -2.41; H 1.53 -0.79 -2.67; C -2.24 -2.15 1.16; H -3.12 -1.75 1.67; C -1.19 -2.92 1.78; H -1.30 -3.50 2.70; C -0.24 -3.23 0.73; H 0.69 -3.79 0.86; C -0.62 -2.57 -0.42; H -0.10 -2.63 -1.37; C -1.88 -1.89 -0.15; H -2.50 -1.34 -0.87; Cl -1.88 1.37 1.00; Cl 2.36 -0.89 0.11; N 2.23 -0.05 3.54; H 2.77 0.51 4.18; H 2.79 -0.73 3.05; Si 0.82 0.52 2.80; N 1.09 1.55 1.34; H 2.07 1.65 1.10; H 0.63 2.45 1.38; N -0.05 1.45 3.93; H -0.08 1.14 4.89; H -0.94 1.83 3.63; O 0.07 -0.68 2.00; H -0.54 -1.84 2.11"}], "lowest_complexes_found": [{"what": "the products' complex", "enthalpy_over_the_free_reactants_at_298_K_kJ_mol": {"ωB97M-V": -51.1, "PW6B95-D3(BJ)": -46.1, "PBE0-D3(BJ)": -49.5, "r²SCAN-D4": -55.1, "range": "9.0 kJ/mol, 18% of their mean size", "signs": "agree"}, "entropy_at_298_K_J_mol_K": -179.2, "parting": ["Hf–C 3.71 Å, order 0.05", "H–O 3.05 Å, order 0.00"], "forming": ["Hf–O 2.02 Å, order 0.90", "H–C 1.11 Å, order 0.91"], "other_bonds_between_the_two": ["Hf–N 2.39 Å, order 0.48"], "charge_on_the_first_reactants_atoms_e": 0.05}, {"what": "the reactants' complex", "enthalpy_over_the_free_reactants_at_298_K_kJ_mol": {"ωB97M-V": -41.4, "PW6B95-D3(BJ)": -45.6, "PBE0-D3(BJ)": -38.6, "r²SCAN-D4": -32.3, "range": "13.3 kJ/mol, 34% of their mean size", "signs": "agree"}, "entropy_at_298_K_J_mol_K": -210.3, "parting": ["Hf–C 2.48 Å, order 0.42; summed over that group's 5 donor atoms, 1.91", "H–O 0.97 Å, order 0.88"], "forming": ["Hf–O 3.82 Å, order 0.04", "H–C 2.94 Å, order 0.00"], "other_bonds_between_the_two": ["Hf–N 2.37 Å, order 0.51"], "charge_on_the_first_reactants_atoms_e": -0.09}]}], "rates": {"°C": [100, 200, 300, 400], "log10_rate_constant_cm3_per_molecule_and_s": {"ωB97M-V": [-21.6, -20.7, -20.1, -19.7], "PW6B95-D3(BJ)": [-21.3, -20.5, -20.0, -19.5], "PBE0-D3(BJ)": [-21.3, -20.5, -19.9, -19.5], "r²SCAN-D4": [-19.8, -19.3, -18.9, -18.7], "range": [1.8, 1.4, 1.2, 1.0]}, "ωB97M-V_log10_chance_per_collision": [-12.0, -11.2, -10.6, -10.2], "ωB97M-V_limited_at_300_°C_by": "a saddle", "ωB97M-V_tunnelling_factor_at_the_highest_saddle": [2.1, 1.6, 1.4, 1.3]}, "doubts": ["Some of these results are doubtful; see the notes after them."], "notes_on_the_results": {"doubts": ["In the product the new group has bent back and binds the metal again (Hf–N 2.40 Å, order 0.39), which lowers its enthalpy and entropy. A surface may not allow that, unless it's by a neighbouring group of the site itself.", "The highest saddle is also held by another of the model's groups (Hf–N 2.32 Å, order 0.60). Unless that is a neighbouring group of the site itself, a surface may not offer it, so the saddle may lie too low."]}, "run_times": ["search over shapes, conformers and spins, with the learned potential OrbMol-v2, 4 runs (11 to 24 atoms): 20 to 350 s each on 4 vCPUs (AMD EPYC, Intel Xeon).", "ωB97X-D3(BJ) relaxations and vibrations, and single points in four functionals, in PySCF, 3 runs (23 to 24 atoms): 2,091 to 8,856 s each on 16 vCPUs (AMD EPYC, Intel Xeon).", "ωB97X-D3(BJ) relaxations and vibrations, and single points in four functionals, in PySCF (12 atoms): 212 s on 8 vCPUs (AMD EPYC).", "ωB97X-D3(BJ) relaxations and vibrations, and single points in four functionals, in PySCF (11 atoms): 154 s on 4 vCPUs (AMD EPYC).", "search for a reaction's path, with the learned potential OrbMol-v2, 2 runs (35 atoms): 1,450 to 2,161 s each on 16 vCPUs (AMD EPYC, Intel Xeon).", "ωB97X-D3(BJ) saddle search and vibrations, and single points in four functionals, in PySCF (35 atoms): 7,640 s on 32 vCPUs (AMD EPYC).", "ωB97X-D3(BJ) relaxation of a complex, its vibrations, and single points in four functionals, in PySCF, 2 runs (35 atoms): 8,425 to 8,482 s each on 32 vCPUs (AMD EPYC).", "search for forms with a further donor on the metal, with the learned potential OrbMol-v2 (24 atoms): 76 s on 8 vCPUs (Intel Xeon)."]}